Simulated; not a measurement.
{"property": "nucleation of a metal on a surface: a small cluster, flat against heaped", "metal": "Mg", "atoms": 4, "substrate": "Rh(111)", "series": ["Mg clusters on Rh(111), by the number of atoms", "Clusters of 4 atoms on Rh(111), by the metal", "Clusters of 4 Mg atoms, by the substrate"], "slab": "The slab was cut from the bulk crystal, and its lowest 32 atoms are held. Its cell has 64 atoms.", "method": "Plane-wave PAW DFT, with a dipole correction, a 3×3 k-mesh and 0.15 eV of Gaussian smearing, from which the energies are extrapolated to none. PBEsol (cutoff 420 eV) chose the structures. r²SCAN+rVV10 (450 eV) and RPBE (420 eV) relaxed those again wherever they give a value, with no wider search. Each of these has its own lattice constant. In the DFT code each final energy had a search for lower electronic states with collinear spins, which doesn't try every magnetic order. There is no spin–orbit, zero-point or thermal term, and no vibrations were calculated. The free atom is in each method's lowest state, which needn't be the real atom's.", "search": "The learned potentials PET-MAD-S v1.6.0 and PET-OMat-S v1.0.0 (with D3) relaxed 200 random, grown and altered starts, and any that split or came within 4.3 Å of its periodic image was dropped. PBEsol at 420 eV on a 2×2 k-mesh shifted off Γ began to relax 14 of their low structures, and went on with 8, of which 4 had the full settings. A potential also chose some of the relaxations' steps, but every structure here ends on DFT's own forces (at most 0.06 eV/Å, or 0.08 in the other relaxed methods).", "definitions": "A cluster is heaped if an atom sits on top of others, or stands over 1.2 Å above one and clearly further from the slab, so an upright one counts. Any other is called flat, and can be tilted, puckered or even three-dimensional. Either may be a saddle. One under which a bond of the slab has parted counts apart, as reacted. Reactions, alloying and defects weren't searched for. But for their difference, the energies are of the lower of flat and heaped, and a positive binding is a gain.", "known_errors": "This method missed our own marks against measurements. In r²SCAN+rVV10, dimers' binding on metals had a median error of 47% (0.09 eV; always guessing the measured median gives 34%), too strong in 6 of 14, with the right sign in 10 of 11 changes over 0.1 eV. Lone atoms' binding, nearly all on metals, had a median error of 26% (0.53 eV; always guessing the measured median gives 15%), too strong in 21 of 26, with the right sign in 48 of 62 changes over 0.1 eV. Whether the flat cluster of six is the lower gave the observed wetting in 50 of 59 pairs, and wrongly said 'wets' in 9 and 'does not wet' in 0, while guessing that metals alone are wetted gets 50. No nitride, silica or passivated face was among these. A search of twice the effort from another seed, on 25 random pairs of this sort, ended over 0.1 eV lower for 8 of 129 structures and as much higher for 1 (by at most 1.2 eV, or 11% of that one's binding against free atoms). It found 6 forms that the first hadn't, and missed 3. With a denser mesh (and a metal one layer thicker) or a wider sheet, the binding per atom of 12 clusters of four against free atoms moved by at most 0.09 eV (2%). Heaped less flat moved by at most 0.11 eV (10% of its mean size), but for one case whose new search missed the lowest heap, by 2.0 eV.", "doubts": ["Some of these results are doubtful; see the notes after them."], "energies_eV": {"heaped less flat, for the whole cluster (positive if flat is lower)": {"PBEsol": 1.86, "r²SCAN+rVV10": 1.95, "RPBE": 1.51}, "binding per atom, against lone adatoms": {"PBEsol": -0.07, "r²SCAN+rVV10": -0.05, "RPBE": -0.01}, "binding of the last atom, against a lone adatom": {"PBEsol": -0.15, "r²SCAN+rVV10": -0.14, "RPBE": -0.07}, "energy per atom over the bulk metal": {"PBEsol": -0.95, "r²SCAN+rVV10": -0.96, "RPBE": -0.73}, "binding per atom, against free atoms": {"PBEsol": 2.66, "r²SCAN+rVV10": 2.78, "RPBE": 2.07}, "binding against two clusters, of 2 and 2 atoms": {"PBEsol": -0.1, "r²SCAN+rVV10": -0.08, "RPBE": 0.0}}, "agreement_on_the_sign": {"heaped less flat, for the whole cluster (positive if flat is lower)": "all 3 methods agree", "binding per atom, against lone adatoms": "too close to tell, as a value is within 0.04 eV of zero"}, "structures_in_PBEsol": {"surface_cell_ang": [[10.69, 0.0], [5.35, 9.26]], "flat": {"shape": "planar", "raised_atoms": 0, "distances_between_neighbours_ang": [3.09, 3.09, 3.2, 3.22, 3.22], "each_atom's_nearest_in_the_slab_ang": ["Rh 2.50, Rh 2.68, Rh 2.68", "Rh 2.56, Rh 2.62, Rh 2.71", "Rh 2.56, Rh 2.62, Rh 2.71", "Rh 2.54, Rh 2.54, Rh 2.81"], "heights_over_the_clean_slab's_highest_atom_but_H_ang": [2.11, 2.15, 2.15, 2.1], "largest_move_of_a_slab_atom_but_H_ang": 0.12, "bader_charge_e": 4.39, "atoms'_Hirshfeld_moments_muB": [0.0, 0.0, 0.0, 0.0], "moment_of_the_cell_muB": 0.0, "work_function_eV": 3.47, "binding_within_the_cluster_lifted_off_and_frozen_eV": 0.96, "binding_of_that_frozen_cluster_to_the_slab_eV": 9.69, "distance_to_its_periodic_image_ang": 6.6, "atoms_from_its_middle_ang": ["Mg 2.32 1.34 -0.02", "Mg -0.77 1.40 0.02", "Mg 0.83 -1.37 0.02", "Mg -2.39 -1.38 -0.03"], "nearest_slab_atoms_ang": ["Rh 3.44 1.98 -2.16", "Rh -3.36 -0.32 -2.13", "Rh -1.96 -2.74 -2.13", "Rh 0.71 -2.74 -2.13", "Rh -2.02 1.98 -2.13", "Rh 2.07 -0.37 -2.06", "Rh 0.71 1.98 -2.06", "Rh -0.66 -0.38 -2.01", "Rh -4.64 -2.68 -2.09"]}, "heaped": {"shape": "three-dimensional", "raised_atoms": 1, "distances_between_neighbours_ang": [3.08, 3.08, 3.08, 3.24, 3.24, 3.24], "each_atom's_nearest_in_the_slab_ang": ["Rh 2.51, Rh 2.69, Rh 2.69", "Rh 2.51, Rh 2.69, Rh 2.69", "Rh 2.51, Rh 2.69, Rh 2.69", "Rh 4.77"], "heights_over_the_clean_slab's_highest_atom_but_H_ang": [2.13, 2.13, 2.13, 4.58], "largest_move_of_a_slab_atom_but_H_ang": 0.09, "bader_charge_e": 3.14, "atoms'_Hirshfeld_moments_muB": [0.0, 0.0, 0.0, 0.0], "moment_of_the_cell_muB": 0.0, "work_function_eV": 3.37, "binding_within_the_cluster_lifted_off_and_frozen_eV": 1.78, "binding_of_that_frozen_cluster_to_the_slab_eV": 7.0, "distance_to_its_periodic_image_ang": 7.4, "atoms_from_its_middle_ang": ["Mg 1.62 0.93 -0.61", "Mg 0.00 -1.87 -0.61", "Mg -1.62 0.94 -0.61", "Mg 0.00 0.00 1.84"], "nearest_slab_atoms_ang": ["Rh 2.73 1.58 -2.77", "Rh -2.73 1.58 -2.77", "Rh 0.00 -3.15 -2.77", "Rh -1.37 -0.79 -2.66", "Rh 0.00 1.58 -2.66", "Rh 1.37 -0.79 -2.66"]}}, "lone_adatom": {"binding_against_the_free_atom_eV": {"PBEsol": 2.74, "r²SCAN+rVV10": 2.83, "RPBE": 2.08}, "in_PBEsol": {"each_atom's_nearest_in_the_slab_ang": ["Rh 2.58, Rh 2.58, Rh 2.58"], "heights_over_the_clean_slab's_highest_atom_but_H_ang": [2.04], "largest_move_of_a_slab_atom_but_H_ang": 0.05, "bader_charge_e": 1.24, "atoms'_Hirshfeld_moments_muB": [0.0], "moment_of_the_cell_muB": 0.0, "work_function_eV": 4.27}}, "free_atom's_unpaired_electrons": {"PBEsol": 0.0, "r²SCAN+rVV10": 0.0, "RPBE": 0.0}, "bulk_metal_cohesive_energy_eV": {"PBEsol": 1.72, "r²SCAN+rVV10": 1.82, "RPBE": 1.33}, "clean_slab_in_PBEsol": {"work_function_eV": 5.29}, "other_runs": "Those of the lone adatom, the clean slab and the other references are in this pair's record of two atoms, and each smaller cluster's in its own.", "notes_on_the_results": {"doubts": ["The clean slab is magnetic in r²SCAN+rVV10, which may be an artefact, and the energies there include whatever of that magnetism the metal quenches."]}, "run_times": ["search for a cluster's structures on the learned potential PET-MAD-S v1.6.0 (68 atoms): 471 s on 8 vCPUs (AMD EPYC).", "search for a cluster's structures on the learned potential PET-OMat-S v1.0.0 (68 atoms): 300 s on 8 vCPUs (AMD EPYC).", "PBEsol points of a first look at a cluster (first steps chosen on PET-MAD-S v1.6.0, corrected to them), in the DFT code, 9 runs (68 atoms): 17 to 33 s each on one H100.", "PBEsol points of a first look at a cluster (first steps chosen on PET-OMat-S v1.0.0, corrected to them), in the DFT code, 5 runs (68 atoms): 14 to 25 s each on one H100.", "PBEsol points that relax a cluster, with the search for lower states (first steps chosen on PET-OMat-S v1.0.0, corrected to them), in the DFT code, 3 runs (68 atoms): 26 to 33 s each on one H100.", "PBEsol points that relax a cluster, with the search for lower states (first steps chosen on PET-MAD-S v1.6.0, corrected to them), in the DFT code (68 atoms): 28 s on one H100.", "r²SCAN+rVV10 points that relax a cluster, with the search for lower states (first steps chosen on PET-OMat-S v1.0.0, corrected to them), in the DFT code (68 atoms): 36 s on one H100.", "RPBE points that relax a cluster, with the search for lower states (first steps chosen on PET-OMat-S v1.0.0, corrected to them), in the DFT code (68 atoms): 26 s on one H100.", "PBEsol single points of a cluster lifted off its slab, with the search for lower states, in the DFT code, 2 runs (4 atoms): 8 to 9 s each on one H100.", "r²SCAN+rVV10 points that relax a cluster, with the search for lower states (first steps chosen on PET-MAD-S v1.6.0, corrected to them), in the DFT code (68 atoms): 37 s on one H100.", "RPBE points that relax a cluster, with the search for lower states (first steps chosen on PET-MAD-S v1.6.0, corrected to them), in the DFT code (68 atoms): 44 s on one H100."]}